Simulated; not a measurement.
{"material": "amorphous As₃₅Te₆₅", "family": "chalcogenide glasses", "design": {"Ge": 0, "As": 35, "Sb": 0, "Si": 0, "Ga": 0, "chalcogens": {"Te": 100}}, "nominal_atomic_percent": {"As": 35, "Te": 65.0}, "method": "One small cell of this glass, which a learned potential quenched from the melt. r²SCAN-D3 in the DFT code relaxed the atoms without spin, in a cell whose volume the potential had set, and HSE06 was run on the result. A gap lies between a cell's highest filled and lowest empty levels at Γ. The gap without tail states leaves about four orbitals per hundred atoms out of each band. The formation energy is from the elements' crystals, with no correction. The quench is many orders of magnitude faster than any real melt's, and the glass has no hydrogen or pores, so a deposited film may be denser or lighter. This composition may crystallise or unmix when it is really melted. In tests r²SCAN-D3 lowered the potential's resting cells by 20 to 75 meV/atom, so the potential's structures are approximate.", "check_against_measurements": "None of these values has been checked against measurements.", "atoms_in_the_cell": {"As": 28, "Te": 52}, "shows_crystalline_order": false, "formation_energy_ev_per_atom": 0.113, "r2scan_gap_ev": 0.685, "r2scan_gap_without_tail_states_ev": 0.991, "hse06_gap_ev": 0.98, "hse06_gap_without_tail_states_ev": 1.322, "relaxation": {"converged": true, "steps": 15, "energy_change_ev": -3.02, "largest_force_left_ev_per_angstrom": 0.06}, "structure_from_the_learned_potential": {"cubic_cell_side_angstrom": 13.822, "positions_angstrom": {"As": [[10.751, 0.115, 12.044], [6.991, 11.385, 7.061], [7.979, 13.516, 6.192], [3.764, 11.448, 8.488], [5.259, 5.145, 10.557], [2.992, 13.315, 13.65], [7.942, 7.352, 12.209], [7.839, 5.267, 10.889], [6.773, 11.424, 0.252], [6.031, 12.171, 9.208], [5.796, 0.712, 8.466], [6.428, 0.251, 4.31], [8.686, 8.001, 4.348], [11.888, 3.355, 0.315], [9.958, 4.694, 4.948], [1.588, 5.781, 8.276], [2.44, 7.602, 0.759], [4.653, 11.119, 6.183], [3.513, 3.337, 13.449], [8.051, 3.968, 3.439], [13.672, 13.163, 9.978], [11.558, 0.204, 8.884], [1.54, 9.928, 0.876], [3.357, 5.008, 3.391], [2.529, 7.365, 3.254], [8.504, 13.238, 11.122], [5.261, 2.866, 11.693], [10.868, 2.462, 5.616]], "Te": [[5.296, 7.817, 13.231], [11.581, 1.606, 3.228], [5.442, 4.489, 8.024], [6.331, 6.832, 4.86], [3.755, 1.243, 10.112], [10.312, 2.722, 12.087], [2.825, 7.778, 7.058], [13.268, 7.307, 10.08], [13.256, 3.393, 6.313], [12.286, 9.824, 9.382], [1.497, 10.258, 12.088], [2.419, 5.705, 10.794], [3.559, 11.438, 1.65], [12.536, 10.596, 12.098], [1.2, 0.014, 7.815], [9.564, 8.432, 6.802], [13.762, 12.069, 3.402], [8.801, 4.579, 7.3], [0.935, 1.868, 4.152], [9.22, 10.748, 13.179], [6.705, 0.056, 13.148], [4.919, 4.938, 1.22], [13.74, 4.605, 12.66], [1.216, 10.41, 5.268], [12.441, 7.912, 3.563], [7.807, 10.445, 3.648], [12.559, 3.48, 9.112], [8.395, 9.203, 10.411], [11.058, 5.809, 8.758], [12.677, 9.063, 6.113], [9.949, 11.94, 8.926], [0.345, 1.414, 11.589], [6.319, 2.798, 5.056], [3.897, 8.947, 9.352], [8.939, 1.731, 2.288], [1.037, 4.071, 2.542], [4.082, 13.562, 5.445], [10.406, 12.984, 0.669], [2.911, 3.773, 7.112], [7.988, 1.614, 9.69], [10.409, 5.373, 1.268], [13.701, 6.924, 0.404], [5.21, 10.358, 12.173], [4.128, 1.381, 1.279], [9.75, 12.132, 4.79], [4.848, 8.649, 3.386], [7.033, 8.182, 8.169], [12.549, 13.308, 6.539], [7.615, 3.97, 13.157], [0.447, 0.119, 0.264], [11.913, 10.297, 2.24], [10.581, 7.109, 12.95]]}}, "structure_relaxed_by_dft": {"cubic_cell_side_angstrom": 13.822, "positions_angstrom": {"As": [[10.401, 0.348, 11.886], [7.198, 11.527, 6.839], [8.146, 13.629, 5.979], [3.848, 11.419, 7.983], [4.865, 4.703, 10.946], [2.895, 13.199, 0.325], [7.587, 7.274, 11.604], [7.335, 4.911, 10.906], [6.957, 11.319, 0.223], [5.99, 12.243, 8.91], [5.483, 0.781, 8.418], [6.579, 0.463, 4.15], [9.275, 7.844, 4.475], [11.705, 3.423, 0.135], [9.887, 4.574, 4.941], [1.361, 6.061, 7.628], [2.592, 7.568, 0.926], [4.952, 11.157, 5.76], [3.376, 2.998, 13.7], [7.971, 4.173, 3.414], [0.232, 12.904, 10.216], [11.833, 13.566, 9.208], [1.635, 9.856, 1.016], [3.255, 4.797, 3.281], [2.807, 7.21, 3.391], [8.138, 13.387, 11.158], [5.161, 2.416, 11.969], [10.771, 2.323, 5.506]], "Te": [[5.428, 7.762, 13.034], [11.671, 1.934, 3.09], [5.174, 4.456, 8.346], [6.594, 6.756, 5.361], [3.602, 0.836, 10.313], [10.203, 3.052, 11.704], [2.985, 7.939, 6.646], [13.041, 7.075, 10.5], [13.058, 3.399, 6.335], [12.953, 9.655, 9.559], [1.938, 10.366, 12.304], [1.834, 6.29, 10.176], [3.559, 11.328, 2.075], [12.898, 10.621, 12.202], [1.275, 0.555, 8.251], [9.901, 8.381, 6.94], [13.666, 12.258, 3.357], [8.581, 4.49, 7.182], [0.913, 1.998, 4.523], [9.491, 10.978, 12.959], [6.656, 13.799, 13.523], [4.888, 4.757, 1.09], [13.76, 4.618, 12.812], [1.451, 10.49, 4.806], [12.129, 8.262, 3.863], [8.259, 10.165, 3.529], [12.108, 3.192, 9.424], [8.778, 9.547, 10.247], [10.855, 5.526, 8.477], [12.828, 10.003, 6.097], [9.75, 11.922, 8.894], [0.383, 1.104, 11.897], [6.174, 2.946, 4.923], [4.174, 8.941, 8.926], [8.952, 1.94, 2.249], [0.784, 4.224, 2.817], [4.261, 13.624, 5.292], [10.297, 13.355, 0.58], [2.802, 3.955, 7.063], [7.687, 1.662, 9.627], [10.458, 5.56, 1.135], [0.057, 6.772, 0.808], [5.412, 10.392, 12.149], [3.753, 1.306, 1.872], [9.791, 12.246, 4.424], [5.302, 8.032, 3.244], [7.197, 8.312, 7.938], [12.806, 13.17, 6.834], [7.468, 3.794, 13.252], [0.233, 13.571, 0.528], [11.962, 10.407, 2.07], [9.976, 7.138, 12.737]]}}, "run_times": ["a learned potential's quench at 0.5 K/ps in LAMMPS, 4 melts to a run, 4 runs (400 atoms): 6,215 to 6,298 s each on 4 vCPUs (AMD EPYC).", "a learned potential's quench of 6 small cells in LAMMPS (80 atoms): 223 s on 4 vCPUs (AMD EPYC).", "r²SCAN-D3 relaxation, 6 runs (80 atoms): 225 to 661 s each on 16 vCPUs (Intel Xeon).", "r²SCAN-D3 single point, 6 runs (80 atoms): 19 to 65 s each on 16 vCPUs (AMD EPYC, Intel Xeon).", "HSE06 single point, 6 runs (80 atoms): 413 to 575 s each on 16 vCPUs (Intel Xeon)."]}